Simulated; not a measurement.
{"property": "local vibrational modes of a defect", "host": "bixbyite Y₂O₃", "formula": "Y2O3", "defect": "Si on a site of Y paired with an interstitial H", "symbol": "Si_Y–H_i", "charge": "+2", "space_group_of_the_host": "Ia-3", "series": ["Local modes of an interstitial H paired with another defect, in bixbyite Y₂O₃", "Local modes of Si_Y–H_i in bixbyite Y₂O₃, by charge", "Local modes of Si_Y–H_i(+2) across hosts"], "method": "Every value is calculated by DFT, and not measured, in the plane-wave PAW program VASP 6.6.1, and is in the meta-GGA r²SCAN unless it's under another method's name. The cell has 80 sites, on the lattice of r²SCAN in our DFT code, with one mean-value k-point, a cutoff of 500 eV and the PAW files H_GW, O_GW_new, Si and Y_sv. Its charge has a uniform background, and its forces no correction for that. Each run began with a rough one in PBEsol, from neutral atoms, whose mismatch in charge can set off a BRMIX warning there. The form and spin that it starts from were the lowest at this charge in HSE06, in a search of many sites, shapes and spins in our DFT code, on an earlier build, in which this charge is stable for some Fermi levels. That leaves out states whose carrier spreads into the host's bands. Such a search misses a lower form in about 4% of cases. r²SCAN relaxed that start, and moved each light atom (H#2 and Si#1) by ±0.02 Å along three axes. The other force constants began as the perfect supercell's in r²SCAN, with guessed springs for new bonds. Those that a local mode needs were then calculated, by further moves along it, until at least 95% of it lay along calculated moves. That analysis is by our own code. To compare methods, the screened hybrid HSE06 and the GGAs PBEsol and RPBE were each set to relax the defect in that cell, and to move it there along the highest of those modes, up to three (only the highest of a degenerate set), allowing for a small change in their shape. All keep that one lattice. Each method's own would change its values. A stretch's anharmonic levels solve Schrödinger's equation on r²SCAN's curve along that mode alone. That leaves out its coupling to bends, rotation and the neighbours' own motion, which matters most for H between two atoms or in a strong hydrogen bond. There is no dispersion term, spin–orbit coupling, temperature or zero-point expansion of the lattice.", "lab_check": "For modes of H, r²SCAN passed a check against 43 measured lines, mostly stretches, in Si, Ge, III–V and II–VI compounds and oxides. Taking the anharmonic fundamental where one is given, it was 3.3% off on average and 12% at worst, and its changes between defects in one host were 15% off, with the right sign in all 61 that were over 3%. Ten of those stretches have only a harmonic value, which was 5% too high on average. With the same anharmonic shifts, HSE06 was about 4% off (mostly too high), PBEsol 6% (mostly too low) and RPBE 3%. For modes of heavier atoms, r²SCAN passed a check against 45 measured lines in semiconductors, with none in an oxide. It found no mode for one. Its harmonic values of the rest were 2.0% off on average and 9% at worst, and its changes between defects in one host were 8% off, with the right sign in 269 of the 270 that were over 3%. HSE06 was about 2% off, and PBEsol and RPBE 3 to 4% too low. Over both H and heavier atoms, 45 isotope shifts were 4.6% off. Most of the measured lines were read in abstracts, reviews and tables, and no mode in a gap of the host's bands was among them.", "known_error": "In 95 defects in oxides, nitrides and other crystals with wide gaps, a cell of about twice this size changed local modes by 0.5% on average and 2.6% at most, but for one that relaxed otherwise. A 2×2×2 k-mesh changed those of about 120 defects by 0.2% on average and 3% at most. Harder PAW files at 950 eV changed 115 defects' modes by 0.5% on average and 7% at most. Moving every atom changed three defects' by at most 0.2%. A mode near a band's edge can count as local in one cell and not in another, and one can be missed if it's weakly localised, above all in a gap, or if it lies mostly on a displaced neighbour. Under 1,000 cm⁻¹ HSE06's values, which come from its forces, are now and then rough. ", "definitions": "A local mode here lies outside the perfect crystal's phonon bands (over 1% above their top, or in a gap and 2.5% clear of them), and has at least 30% of its kinetic energy on the light atoms and their neighbours. The defect's other atoms may have modes of their own, which are given apart, and only where they were calculated and lie over 2% above the bands. The point group is that of the atoms within about 3 Å of the defect, to 0.05 Å. Modes that it makes degenerate are given as one, at their mean, since the cell's shape and its k-points can split them, and can lower the point group too. Wavenumbers are harmonic unless they're called anharmonic, and are for each element's commonest isotope. Whether a mode shows in infrared absorption or Raman scattering isn't calculated. A light atom's force constants and own wavenumbers are with every other atom held, along its three principal axes, and aren't lines of a spectrum. Its quartiles are those of the wavenumbers among which its kinetic energy along that axis is shared once all atoms move. Inside the host's bands these are rough, since they rest mostly on the perfect crystal's force constants, and are no sharp lines. A small v is a vacancy.", "structure_in_r²SCAN": {"shape": "One Si lies 0.33 Å from a 6-fold site of Y, with 4 O at 1.68 to 1.69 Å. One H lies between the sites, with 1 O at 0.99 Å. Those two atoms are 4.09 Å apart.", "point_group": "C1", "atoms_Å": {"Si#1": "0.000 0.000 0.000", "H#2": "-2.535 2.573 -1.913", "O#3": "-1.921 1.875 -1.584", "O#4": "1.037 -0.918 0.951", "O#5": "-0.890 -0.937 -1.081", "O#6": "-0.870 1.023 1.019", "O#7": "1.016 0.931 -0.979", "Y#8": "-2.652 2.613 0.420", "Y#9": "0.040 2.326 -2.707", "Y#10": "-2.641 -0.042 -2.655", "O#11": "-3.661 3.760 -1.264"}, "largest_force_left_eV/Å": 0.008}, "electrons_in_r²SCAN": {"net_spin_μB": 0, "least_gap_within_one_spin_at_the_k_point_eV": 4.54, "energies_of_other_net_spins_above_it_unrelaxed_eV": {"2 μB": 4.66}}, "top_of_the_host's_phonon_bands_in_r²SCAN": "619 cm⁻¹, from the force constants of a perfect cell of 160 sites. Those lack the long-range field of the longest longitudinal optical waves, which may lie higher, or in a gap. Without that field a gap among the optical bands can also close, and a mode in it then isn't listed.", "local_modes": [{"r²SCAN_wavenumber_cm⁻¹": 3299, "degeneracy": 1, "lies": "433% above the host's phonon bands", "motion": "It mainly stretches O#3–H#2.", "shares_of_its_kinetic_energy": {"H#2": 0.94, "O#3": 0.06}, "moves_for_a_longest_of_1": {"H#2": "-0.60 0.69 -0.40", "O#3": "0.04 -0.04 0.02"}, "changes_of_bonds_with_those_moves": {"H#2–O#3": 1.06, "H#2–Y#8": 0.36, "H#2–Y#9": 0.52, "H#2–Y#10": 0.53}, "direction_of_H#2's_move": "12° from a ⟨111⟩ direction", "isotopes_in_r²SCAN": [{"change": "D in place of H at H#2", "wavenumber_cm⁻¹": 2400, "shift_cm⁻¹": -898.3, "ratio_of_H's_to_D's": 1.374}, {"change": "¹⁸O in place of ¹⁶O at O#3", "wavenumber_cm⁻¹": 3288, "shift_cm⁻¹": -10.6}], "anharmonic_in_r²SCAN": {"fundamental_cm⁻¹": "not given, as the stretch pulls on the neighbours too hard for one coordinate to describe it, which makes its harmonic value rough too", "change_in_O#3–H#2_in_Å_and_energy_in_eV": ["-0.264 2.866", "-0.132 0.474", "0.000 0.000", "0.132 0.237", "0.264 0.691", "0.395 1.149", "0.527 1.537"]}, "by_method_cm⁻¹": {"r²SCAN": 3299, "HSE06": 3387, "PBEsol": 3016, "RPBE": 3209}, "methods'_range_as_%_of_their_mean": 11.5}, {"r²SCAN_wavenumber_cm⁻¹": 958, "degeneracy": 1, "lies": "55% above the host's phonon bands", "motion": "H#2 moves across its bond to O#3: a bend, or wag.", "shares_of_its_kinetic_energy": {"H#2": 0.91, "O#3": 0.05}, "moves_for_a_longest_of_1": {"H#2": "0.29 -0.23 -0.93", "O#3": "-0.04 0.04 0.03"}, "changes_of_bonds_with_those_moves": {"H#2–Y#8": 0.95, "H#2–Y#9": -0.57, "H#2–Y#10": -0.47}, "direction_of_H#2's_move": "22° from a ⟨100⟩ direction", "isotopes_in_r²SCAN": [{"change": "D in place of H at H#2", "no_value": "It then mixes with other modes, or no longer counts as local."}, {"change": "¹⁸O in place of ¹⁶O at O#3", "wavenumber_cm⁻¹": 955, "shift_cm⁻¹": -2.7}], "by_method_cm⁻¹": {"r²SCAN": 958, "HSE06": 981, "PBEsol": 983, "RPBE": 946}, "methods'_range_as_%_of_their_mean": 3.8}, {"r²SCAN_wavenumber_cm⁻¹": 909, "degeneracy": 1, "lies": "47% above the host's phonon bands", "motion": "H#2 moves across its bond to O#3: a bend, or wag.", "shares_of_its_kinetic_energy": {"H#2": 0.94, "O#3": 0.04}, "moves_for_a_longest_of_1": {"H#2": "0.73 0.68 0.07", "O#3": "-0.04 -0.03 0.00"}, "changes_of_bonds_with_those_moves": {"H#2–Y#9": -0.62, "H#2–Y#10": 0.7}, "direction_of_H#2's_move": "4° from a ⟨110⟩ direction", "isotopes_in_r²SCAN": [{"change": "D in place of H at H#2", "wavenumber_cm⁻¹": 668, "shift_cm⁻¹": -241.4, "ratio_of_H's_to_D's": 1.362}, {"change": "¹⁸O in place of ¹⁶O at O#3", "wavenumber_cm⁻¹": 907, "shift_cm⁻¹": -1.9}], "by_method_cm⁻¹": {"r²SCAN": 909, "HSE06": 939, "PBEsol": 930, "RPBE": 897}, "methods'_range_as_%_of_their_mean": 4.6}, {"r²SCAN_wavenumber_cm⁻¹": 796, "degeneracy": 1, "lies": "29% above the host's phonon bands", "motion": "It mainly stretches O#4–Si#1.", "shares_of_its_kinetic_energy": {"O#4": 0.43, "Si#1": 0.42, "O#5": 0.07}, "moves_for_a_longest_of_1": {"Si#1": "-0.46 0.17 -0.56", "H#2": "-0.06 0.08 0.20", "O#4": "0.60 -0.56 0.57", "O#5": "0.25 0.18 0.27", "O#6": "-0.01 0.06 0.11", "O#7": "0.01 -0.03 0.05"}, "changes_of_bonds_with_those_moves": {"H#2–Y#8": -0.21, "H#2–Y#9": 0.12, "H#2–Y#10": 0.13, "Si#1–O#4": 1.69, "Si#1–O#5": -0.92, "Si#1–O#6": 0.11, "Si#1–O#7": -0.19}, "direction_of_Si#1's_move": "15° from a ⟨110⟩ direction", "isotopes_in_r²SCAN": [{"change": "³⁰Si in place of ²⁸Si at Si#1", "wavenumber_cm⁻¹": 785, "shift_cm⁻¹": -11.0}, {"change": "¹⁸O in place of ¹⁶O at O#4", "wavenumber_cm⁻¹": 784, "shift_cm⁻¹": -11.5}]}, {"r²SCAN_wavenumber_cm⁻¹": 779, "degeneracy": 1, "lies": "26% above the host's phonon bands", "shares_of_its_kinetic_energy": {"Si#1": 0.44, "O#6": 0.2, "O#5": 0.12, "O#7": 0.1, "O#4": 0.07}, "moves_for_a_longest_of_1": {"Si#1": "0.46 -0.60 -0.66", "H#2": "-0.07 0.06 0.20", "O#3": "-0.02 0.03 0.09", "O#4": "-0.33 0.35 -0.23", "O#5": "0.32 0.43 0.45", "O#6": "-0.47 0.55 0.53", "O#7": "-0.39 -0.30 0.40", "O#11": "0.04 -0.05 0.08"}, "changes_of_bonds_with_those_moves": {"H#2–Y#8": -0.22, "H#2–Y#9": 0.14, "H#2–Y#10": 0.12, "Si#1–O#4": -0.76, "Si#1–O#5": -1.21, "Si#1–O#6": 1.9, "Si#1–O#7": -0.95}, "direction_of_Si#1's_move": "8° from a ⟨111⟩ direction", "isotopes_in_r²SCAN": [{"change": "³⁰Si in place of ²⁸Si at Si#1", "wavenumber_cm⁻¹": 768, "shift_cm⁻¹": -11.1}]}, {"r²SCAN_wavenumber_cm⁻¹": 766, "degeneracy": 1, "lies": "24% above the host's phonon bands", "motion": "It mainly stretches O#7–Si#1.", "shares_of_its_kinetic_energy": {"O#7": 0.5, "Si#1": 0.36, "O#6": 0.04, "O#5": 0.03}, "moves_for_a_longest_of_1": {"Si#1": "-0.32 -0.55 0.13", "H#2": "0.03 0.04 0.00", "O#4": "0.01 0.06 -0.01", "O#5": "0.14 0.17 0.14", "O#6": "-0.11 0.21 0.13", "O#7": "0.57 0.60 -0.55"}, "changes_of_bonds_with_those_moves": {"Si#1–O#4": -0.21, "Si#1–O#5": -0.65, "Si#1–O#6": 0.35, "Si#1–O#7": 1.56}, "direction_of_Si#1's_move": "19° from a ⟨110⟩ direction", "isotopes_in_r²SCAN": [{"change": "³⁰Si in place of ²⁸Si at Si#1", "wavenumber_cm⁻¹": 757, "shift_cm⁻¹": -9.1}, {"change": "¹⁸O in place of ¹⁶O at O#7", "wavenumber_cm⁻¹": 745, "shift_cm⁻¹": -20.3}]}, {"r²SCAN_wavenumber_cm⁻¹": 733, "degeneracy": 1, "lies": "18% above the host's phonon bands", "shares_of_its_kinetic_energy": {"O#5": 0.34, "O#6": 0.33, "O#4": 0.14, "Si#1": 0.11, "O#7": 0.06}, "moves_for_a_longest_of_1": {"Si#1": "0.41 0.07 -0.06", "H#2": "-0.08 0.06 0.15", "O#4": "0.32 -0.40 0.37", "O#5": "-0.63 -0.54 -0.57", "O#6": "-0.60 0.58 0.52", "O#7": "0.18 0.27 -0.25"}, "changes_of_bonds_with_those_moves": {"H#2–Y#8": -0.17, "H#2–Y#9": 0.13, "Si#1–O#4": 0.44, "Si#1–O#5": 1.21, "Si#1–O#6": 1.18}, "isotopes_in_r²SCAN": [{"change": "³⁰Si in place of ²⁸Si at Si#1", "wavenumber_cm⁻¹": 729, "shift_cm⁻¹": -3.2}]}], "light_atoms_in_r²SCAN": [{"atom": "H#2", "neighbours_Å": {"O#3": 0.987, "Y#8": 2.337, "Y#9": 2.706, "Y#10": 2.721}, "nearest_N_O_or_F_that_it_faces": "O#11, at 1.76 Å from it and 2.59 Å from O#3, with an angle of 139° at the H", "principal_axes": [{"axis": "-0.60 0.69 -0.41", "force_constant_eV/Å²": 38.0, "own_wavenumber_cm⁻¹": 3203, "quartiles_cm⁻¹": [3300, 3300, 3300]}, {"axis": "-0.29 0.29 0.91", "force_constant_eV/Å²": 3.17, "own_wavenumber_cm⁻¹": 925, "quartiles_cm⁻¹": [960, 960, 960]}, {"axis": "0.75 0.67 0.03", "force_constant_eV/Å²": 2.91, "own_wavenumber_cm⁻¹": 886, "quartiles_cm⁻¹": [910, 910, 910]}], "harmonic_zero_point_energy_saved_by_D_meV": 89}, {"atom": "Si#1", "neighbours_Å": {"O#4": 1.68, "O#5": 1.685, "O#6": 1.685, "O#7": 1.69}, "principal_axes": [{"axis": "0.32 0.26 0.91", "force_constant_eV/Å²": 37.3, "own_wavenumber_cm⁻¹": 602, "quartiles_cm⁻¹": [270, 580, 800]}, {"axis": "0.68 -0.73 -0.03", "force_constant_eV/Å²": 35.6, "own_wavenumber_cm⁻¹": 589, "quartiles_cm⁻¹": [260, 520, 780]}, {"axis": "0.66 0.63 -0.41", "force_constant_eV/Å²": 32.0, "own_wavenumber_cm⁻¹": 558, "quartiles_cm⁻¹": [230, 510, 770]}]}], "bonds_by_method_Å": {"H#2–O#3": {"r²SCAN": 0.987, "HSE06": 0.983, "PBEsol": 1.011, "RPBE": 0.995}, "H#2···O#11": {"r²SCAN": 1.76, "HSE06": 1.753, "PBEsol": 1.686, "RPBE": 1.749}, "mean from Si#1 to O#4, O#5, O#6 and O#7": {"r²SCAN": 1.685, "HSE06": 1.683, "PBEsol": 1.698, "RPBE": 1.698}}, "host_crystal": {"primitive_cell_Å": ["5.3045 5.3045 5.3045", "5.3045 -5.3045 -5.3045", "-5.3045 5.3045 -5.3045"], "supercell_matrices": {"80 sites": [[1, 0, 1], [0, 1, 1], [-1, -1, 0]]}}, "run_times": ["r²SCAN relaxation, force constants and local modes, in VASP, in the small cell (81 atoms): 6,646 s on 16 vCPUs (Intel Xeon).", "HSE06 relaxation and displacements, in VASP, in the small cell (81 atoms): 4,922 s on 32 vCPUs (AMD EPYC).", "PBEsol relaxation and displacements, in VASP, in the small cell (81 atoms): 963 s on 16 vCPUs (Intel Xeon).", "RPBE relaxation and displacements, in VASP, in the small cell (81 atoms): 837 s on 16 vCPUs (AMD EPYC).", "r²SCAN single point at another spin, in VASP, in the small cell (81 atoms): 755 s on 16 vCPUs (AMD EPYC)."]}